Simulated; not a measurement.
{"series": "Adsorption of compounds of Zr on amorphous Al₂O₃ with 7.2 F per nm²", "what_changes": "the ligands", "about": "These values are gathered from the members' own records, and the series may have further members that aren't given here. A pair of members is compared in the methods that have both. The methods disagree on it if two put it in opposite orders, each by more than any stated margin, and it's otherwise too close to tell if one is within that margin. Signs are counted likewise. A percentage is null where the mean size is within the margin. Agreement between methods doesn't show that they're right.", "quantities": [{"quantity": "adsorption energy, in eV", "methods_and_checks": ["Plane-wave PAW DFT, with one adsorbate in a periodic slab's cell. A learned potential proposed the poses, r²SCAN+rVV10 relaxed the best, and the other functionals took its lowest structure, which they relaxed again on metals and left as it was elsewhere, so another form may be lower in them. Each value is for the lowest structure found in which the adsorbate stays whole, counted from the clean slab and the free adsorbate, and is negative for binding. A member that reacted in every start, or in effect in its lowest structure, is missing. Reactions weren't searched for and no barrier was calculated, so a member with no remark on a lower product may be only metastable too. Members can also differ in their cell, as each one's coverage shows, and unlike surfaces in their slab's thickness and in how fully they're ended."], "members": [{"member": "ZrCl4", "note": "0.9 per nm²; Zr bonded to the surface's O at 1.88 Å, with 3 Al–O and 1 Al–F bonds of the slab opened, reaching below the outermost atoms, in effect an addition, in which the metal has largely pulled an O out of the surface; counted from a metastable form of the clean slab; its class is unchecked against measurements", "r²SCAN+rVV10": -1.81, "rev-vdW-DF2": -1.47, "RPBE-D3": -1.35, "HSE06-D3": -2.04, "ωB97M-V": -1.87}, {"member": "Zr(NMe2)4", "note": "0.5 per nm²; Zr bonded to the surface's F at 2.30 Å, with 1 Al–O bond of the slab opened; counted from a metastable form of the clean slab; its class is unchecked against measurements", "r²SCAN+rVV10": -3.14, "rev-vdW-DF2": -2.78, "RPBE-D3": -2.75, "HSE06-D3": -3.06, "ωB97M-V": -3.21}, {"member": "ZrCp(NMe2)3", "note": "0.5 per nm²; N bonded to the surface's Al at 1.94 Å, with 1 Al–O bond of the slab opened; counted from a metastable form of the clean slab; its class is unchecked against measurements", "r²SCAN+rVV10": -2.39, "rev-vdW-DF2": -2.17, "RPBE-D3": -2.36, "HSE06-D3": -2.48, "ωB97M-V": -2.54}, {"member": "Zr(NEtMe)4", "note": "0.5 per nm²; Zr bonded to the surface's F at 2.15 Å, with 3 Al–O and 1 Al–F bonds of the slab opened; counted from a metastable form of the clean slab; its class is unchecked against measurements", "r²SCAN+rVV10": -3.21, "rev-vdW-DF2": -2.73, "RPBE-D3": -2.68, "HSE06-D3": -3.07, "ωB97M-V": -3.42}], "agreement": {"margin": 0.05, "all methods": {"on_each_member's_sign": {"agree": 4, "disagree": 0}, "on_each_pair's_order": {"agree": 5, "disagree": 1}}, "rev-vdW-DF2 against r²SCAN+rVV10": {"on_each_member's_sign": {"agree": 4, "disagree": 0}, "on_each_pair's_order": {"agree": 5, "disagree": 0, "too_close_to_tell": 1}, "mean_difference": 0.35, "mean_absolute_difference_as_percent_of_the_mean_size": 13.3, "mean_absolute_difference_in_changes_between_members_as_percent_of_their_mean_size": 16.2}, "RPBE-D3 against r²SCAN+rVV10": {"on_each_member's_sign": {"agree": 4, "disagree": 0}, "on_each_pair's_order": {"agree": 5, "disagree": 1}, "mean_difference": 0.353, "mean_absolute_difference_as_percent_of_the_mean_size": 13.4, "mean_absolute_difference_in_changes_between_members_as_percent_of_their_mean_size": 31.7}, "HSE06-D3 against r²SCAN+rVV10": {"on_each_member's_sign": {"agree": 4, "disagree": 0}, "on_each_pair's_order": {"agree": 5, "disagree": 0, "too_close_to_tell": 1}, "mean_difference": -0.025, "mean_absolute_difference_as_percent_of_the_mean_size": 5.1, "mean_absolute_difference_in_changes_between_members_as_percent_of_their_mean_size": 25.9}, "ωB97M-V against r²SCAN+rVV10": {"on_each_member's_sign": {"agree": 4, "disagree": 0}, "on_each_pair's_order": {"agree": 6, "disagree": 0}, "mean_difference": -0.122, "mean_absolute_difference_as_percent_of_the_mean_size": 4.6, "mean_absolute_difference_in_changes_between_members_as_percent_of_their_mean_size": 10.7}}}]}